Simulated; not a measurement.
{"material": "amorphous Si₄₇La₃₃Sr₂₀ oxide", "family": "silicate, aluminate and oxynitride glasses", "design": {"Al": 0, "Mg": 0, "Sr": 20, "La": 33, "Y": 0, "Sc": 0, "Ta": 0, "Ti": 0, "nitrogen": 0}, "nominal_atomic_percent": {"Si": 17.84, "La": 12.52, "Sr": 7.59, "O": 62.05}, "method": "One small cell of this glass, which a learned potential quenched from the melt. r²SCAN in the DFT code relaxed the atoms without spin, in a cell whose volume the potential had set, and HSE06 was run on the result. A gap lies between a cell's highest filled and lowest empty levels at Γ, so tail and defect states count. The formation energy is from the elements' crystals and O₂ and N₂ molecules, with no correction. The quench is many orders of magnitude faster than any real melt's, and the glass has no hydrogen or pores, so a deposited film may be denser or lighter. This composition may crystallise or unmix when it is really melted.", "check_against_measurements": "None of these values has been checked against measurements.", "atoms_in_the_cell": {"La": 10, "O": 49, "Si": 14, "Sr": 6}, "shows_crystalline_order": false, "formation_energy_ev_per_atom": -3.318, "r2scan_gap_ev": 4.388, "hse06_gap_ev": 5.487, "relaxation": {"converged": true, "steps": 8, "energy_change_ev": -0.16, "largest_force_left_ev_per_angstrom": 0.051}, "structure_from_the_learned_potential": {"cubic_cell_side_angstrom": 10.598, "positions_angstrom": {"La": [[3.484, 4.685, 1.826], [3.518, 6.798, 8.112], [1.242, 6.346, 4.733], [6.696, 7.227, 1.519], [8.988, 2.384, 0.331], [5.092, 0.565, 1.737], [5.816, 1.988, 5.248], [0.402, 6.294, 0.555], [2.141, 0.52, 9.829], [6.51, 4.562, 7.873]], "O": [[7.661, 4.673, 1.462], [10.161, 7.255, 6.327], [7.994, 7.919, 7.659], [5.707, 9.174, 8.101], [6.428, 0.017, 3.774], [7.596, 0.836, 1.617], [2.712, 9.98, 1.347], [1.38, 2.113, 3.905], [4.172, 4.305, 7.769], [3.006, 8.391, 9.878], [1.046, 10.209, 7.777], [4.666, 0.396, 9.935], [2.42, 2.735, 0.327], [3.047, 2.594, 5.999], [6.828, 3.457, 9.94], [10.002, 8.418, 1.331], [9.98, 6.279, 2.801], [8.474, 0.981, 8.914], [5.35, 5.422, 0.606], [1.945, 2.962, 8.356], [9.201, 0.197, 3.77], [7.534, 2.302, 3.867], [0.116, 0.709, 0.156], [3.635, 0.025, 7.528], [2.539, 8.325, 6.517], [7.838, 2.656, 6.925], [8.718, 5.375, 7.51], [8.149, 8.085, 3.3], [1.865, 4.99, 6.725], [5.364, 3.047, 1.609], [5.886, 6.688, 8.8], [5.954, 1.183, 7.754], [7.831, 0.01, 6.464], [0.263, 8.482, 3.855], [2.062, 0.157, 5.425], [3.908, 1.368, 3.869], [9.971, 2.834, 2.412], [6.08, 6.387, 3.722], [7.319, 8.49, 10.16], [1.397, 4.545, 2.717], [10.456, 4.127, 4.768], [10.11, 7.115, 9.064], [5.059, 6.718, 6.147], [3.632, 5.417, 4.192], [2.326, 5.205, 10.02], [4.818, 8.561, 1.395], [2.464, 7.169, 1.568], [5.906, 4.341, 5.34], [0.078, 3.921, 9.941]], "Si": [[9.695, 7.898, 2.868], [1.697, 3.706, 9.858], [5.097, 5.719, 4.855], [7.652, 1.159, 7.561], [0.457, 3.42, 3.421], [2.617, 1.568, 4.787], [7.825, 0.805, 3.251], [2.81, 3.755, 7.151], [2.324, 9.878, 6.825], [6.311, 4.089, 0.754], [6.734, 8.04, 8.747], [3.245, 8.459, 0.911], [5.016, 0.024, 8.428], [9.337, 6.863, 7.65]], "Sr": [[8.168, 4.628, 3.797], [0.58, 0.04, 2.446], [10.012, 9.724, 5.791], [6.667, 8.553, 5.222], [10.173, 3.566, 7.125], [9.504, 9.49, 9.724]]}}, "structure_relaxed_by_dft": {"cubic_cell_side_angstrom": 10.598, "positions_angstrom": {"La": [[3.553, 4.681, 1.797], [3.488, 6.809, 8.136], [1.287, 6.336, 4.701], [6.729, 7.268, 1.585], [8.996, 2.374, 0.32], [5.089, 0.592, 1.674], [5.859, 1.921, 5.232], [0.366, 6.229, 0.652], [2.121, 0.48, 9.812], [6.491, 4.559, 7.825]], "O": [[7.726, 4.712, 1.425], [10.215, 7.224, 6.406], [8.033, 7.985, 7.697], [5.731, 9.21, 8.043], [6.395, 10.568, 3.704], [7.605, 0.774, 1.574], [2.698, 9.984, 1.323], [1.395, 2.136, 3.839], [4.158, 4.299, 7.794], [3.036, 8.386, 9.884], [1.06, 10.214, 7.718], [4.664, 0.369, 9.914], [2.442, 2.706, 0.305], [3.005, 2.655, 5.969], [6.888, 3.5, 9.908], [9.81, 8.329, 1.423], [9.995, 6.26, 2.933], [8.529, 0.941, 8.854], [5.412, 5.485, 0.594], [1.922, 2.979, 8.339], [9.187, 0.139, 3.731], [7.524, 2.241, 3.816], [0.112, 0.661, 0.201], [3.647, 0.055, 7.512], [2.609, 8.364, 6.468], [7.881, 2.685, 6.934], [8.697, 5.415, 7.613], [8.167, 8.041, 3.554], [1.884, 5.049, 6.76], [5.433, 3.093, 1.554], [5.87, 6.706, 8.725], [5.97, 1.239, 7.785], [7.736, 0.097, 6.352], [0.29, 8.479, 3.889], [2.097, 0.197, 5.382], [3.929, 1.423, 3.847], [9.947, 2.892, 2.407], [6.018, 6.327, 3.667], [7.226, 8.494, 10.174], [1.392, 4.571, 2.641], [10.517, 4.128, 4.764], [10.108, 7.131, 9.15], [5.056, 6.637, 6.115], [3.603, 5.353, 4.192], [2.331, 5.196, 10.039], [4.802, 8.561, 1.448], [2.434, 7.19, 1.581], [5.903, 4.278, 5.292], [0.094, 3.884, 9.957]], "Si": [[9.667, 7.864, 2.993], [1.713, 3.7, 9.866], [5.078, 5.651, 4.822], [7.662, 1.184, 7.54], [0.471, 3.456, 3.382], [2.625, 1.622, 4.752], [7.813, 0.74, 3.208], [2.8, 3.78, 7.156], [2.343, 9.908, 6.78], [6.37, 4.154, 0.707], [6.714, 8.062, 8.731], [3.246, 8.459, 0.922], [5.034, 0.048, 8.404], [9.36, 6.886, 7.726]], "Sr": [[8.163, 4.585, 3.778], [0.608, 0.014, 2.491], [9.911, 9.656, 5.806], [6.523, 8.542, 5.254], [10.191, 3.642, 7.17], [9.413, 9.457, 9.857]]}}, "run_times": ["a learned potential's quench at 7 K/ps in LAMMPS, 4 melts to a run, 4 runs (398 to 401 atoms): 2,391 to 3,772 s each on 4 vCPUs (AMD EPYC, Intel Xeon).", "a learned potential's quench of 6 small cells in LAMMPS (79 atoms): 238 s on 4 vCPUs (AMD EPYC).", "r²SCAN relaxation, 6 runs (79 to 82 atoms): 37 to 102 s each on 16 vCPUs (AMD EPYC, Intel Xeon).", "r²SCAN single point, 6 runs (79 to 82 atoms): 9 to 12 s each on 16 vCPUs (AMD EPYC, Intel Xeon).", "HSE06 single point, 6 runs (79 to 82 atoms): 14 to 31 s each on 16 vCPUs (AMD EPYC, Intel Xeon)."]}